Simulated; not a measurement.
{"formula": "Ir5In6", "space_group": "Immm", "property": "plasma frequency and Fermi velocity", "method": {"name": "r²SCAN", "program": "The DFT code and BoltzTraP2 26.3.1", "known_error": "In our tests on 28 metals, its plasma frequencies missed the measured ones by 13% in the median and were mostly too high, most of all in the magnets Fe and FeSn, at 1.7 and 2.6 times the measured."}, "notes": ["BoltzTraP2 interpolated the bands from 3306 irreducible k-points. The sums over the Fermi surface are at 300 K, without spin–orbit coupling. The plasma frequency is Drude's, unscreened. All electrons are taken to have one mean free path λ, which isn't calculated. Correlations that make electrons heavier are left out."], "values": {"plasma_frequency_eV": 4.11, "rms_fermi_velocity_1e5_m_per_s": 5.89, "resistivity_times_mean_free_path_1e-16_ohm_m2": 19.6, "lowest_plasma_frequency_eV": 3.05, "highest_plasma_frequency_eV": 5.26, "resistivity_times_mean_free_path_along_best_axis_1e-16_ohm_m2": 11.5, "resistivity_times_mean_free_path_along_worst_axis_1e-16_ohm_m2": 35.2}, "structure": {"cell": {"a": 4.578, "b": 6.254, "c": 13.741}, "sites": [["Ir", "2a", 0, 0, 0], ["Ir", "4i", 0, 0, 0.3288], ["Ir", "4j", 0.5, 0, 0.1624], ["In", "4h", 0, 0.236, 0.5], ["In", "8l", 0, 0.2575, 0.1626]], "relaxed_in": "r²SCAN", "starting_structure": "a guess, made by putting other elements into a known structure and scaling its cell"}, "ground_state": {"method": "r²SCAN", "program": "dft", "energy_above_hull_meV_per_atom": 41, "magnetic_order": "none"}, "notes_on_the_results": {"notes": ["The plasma frequency is 5.26 eV along a, 3.72 along c and 3.05 along b, with a root mean square of 4.11. On their own k-mesh, these sums have 0.33 states per eV and atom at the Fermi level.", "The resistivity times λ is 11.5 × 10⁻¹⁶ Ω m² along a, 26.6 along c and 35.2 along b, with a harmonic mean of 19.6."]}, "run_times": {"this_property": ["r²SCAN single point with band energies, 11 runs (11 atoms, 240 k-points): from 8 s (bands at 77 k-points) to 31 s (bands at 1,102 k-points) on 16 vCPUs (AMD EPYC), summing to 4.2 min.", "BoltzTraP2, band interpolation and Boltzmann transport, 4 runs (11 atoms, 6 bands): from 4 s (77 irreducible k-points) to 11 s (1,178 irreducible k-points) on 4 vCPUs (AMD EPYC), summing to 29 s.", "BoltzTraP2, band interpolation and Boltzmann transport (11 atoms, 6 bands, 3,306 irreducible k-points): 37 s on 32 vCPUs (Intel Xeon).", "Together these used 88 vCPU-minutes."]}}